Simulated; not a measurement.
{"material": "P4₂/nmc Zn₃P₂(100) on R3m BaTiO₃(11-20)", "family": "junctions of semiconductors and insulators", "design": {"substrate": "BaTiO3 R3m", "film": "Zn3P2", "fit": 1}, "method": "One abrupt interface between two stoichiometric slabs in vacuum, at 0 K, with the film strained to the substrate. Indices are on the axes of each space group's standard setting. Each crystal was relaxed beforehand in r²SCAN+rVV10 in VASP. The learned potential PET-MAD ranked its faces and endings, and with D3 chose the arrangement, and but for magnetic metals and some other magnets set the film's thinning and inner displacements and each slab's far face, which DFT holds as they are. r²SCAN+rVV10 in our DFT code (PAW, 480 eV, dipole correction) relaxed up to 6 Å on each side of the interface, and the same atoms of each slab alone, for up to three pairs of endings. The values are those of the pair with the highest work of separation less the cost of its two cuts, which is the potential's less what the bare slabs gain in DFT. Band edges are those of the unstrained bulk crystals in HSE06, plus any spin–orbit shift from r²SCAN in VASP, lined up by the atoms' potentials in each slab's middle, and followed to the interface along any field there.", "check_against_measurements": {"summary": "The valence offsets were compared with published measurements on 103 pairs, whatever face was measured, and the conduction offsets on 40, many of them derived from measured gaps. They were 0.91 and 0.93 eV off (root mean square). Half of the valence offsets were within 0.38 eV, but 19 missed by over 1 eV, and the worst by 3.9 eV. Sorted afterwards, those with a face that is said to be made neutral by a partly filled plane, or with a warning of a field, did no better than predicting no change, and those with a gap of over 6 eV were about 1.2 eV off. The work and the dipole are unchecked. About a fifth of the library was added after this comparison: most of its magnets, ordered alloys and semimetals, every crystal of over 24 atoms, and those with Pr, Nd or a noble gas.", "properties": {"valence offset": {"bar": "missed, with a mean error in a change of 0.92 eV, against a bar of 0.35 and 1.76 for predicting no change", "least_change_taken_as_resolved": "0.95 eV"}, "conduction offset": {"bar": "missed, with a mean error in a change of 0.70 eV, against a bar of 0.35 and 1.42 for predicting no change", "least_change_taken_as_resolved": "0.95 eV"}}}, "warnings": ["Only those faces of Zn₃P₂ that have small cells were tried, so it may have one of lower energy.", "Nothing tests how far the two crystals would react in time, or whether this interface could be grown. Other faces, endings or oxygen contents can give very different values."], "caution": "Some of these results are doubtful; see the notes after them.", "substrate": {"formula": "BaTiO3", "space_group": "R3m", "lattice_lengths_A": [5.654, 5.654, 6.944], "face": "(11-20)", "cells_in_the_ending": 1, "outer_planes_before_relaxing": "O, BaTiO at 1.4 Å, O₂ at 2.8 Å (the cut goes through a plane of O₂, and leaves it partly filled, with O)", "on_the_relaxed_bare_face": "each element's outermost atom lies at a depth of 0.0 Å for O, 1.0 Å for Ba and 1.2 Å for Ti", "hse06_gap_eV": 3.67, "r2scan_rvv10_gap_without_spin_orbit_coupling_eV": 2.6, "spin_orbit_coupling_included": true, "bare_ionisation_energy_eV": 7.01, "bare_electron_affinity_eV": 3.35}, "film": {"formula": "Zn3P2", "space_group": "P4_2/nmc", "lattice_lengths_A": [7.996, 7.996, 11.306], "face": "(100)", "cells_in_the_ending": 1, "outer_planes_before_relaxing": "Zn₆P₄, Zn₄P₄ at 1.9 Å, Zn₂ at 2.3 Å", "on_the_relaxed_bare_face": "each element's outermost atom lies at a depth of 0.0 Å for P and 0.6 Å for Zn", "note": "The lattice lengths are the unstrained crystal's, and the bare levels the strained film's.", "hse06_gap_eV": 1.17, "r2scan_rvv10_gap_without_spin_orbit_coupling_eV": 0.67, "spin_orbit_coupling_included": true, "bare_ionisation_energy_eV": 5.13, "bare_electron_affinity_eV": 3.96}, "fit": "1 cell of Zn₃P₂(100) on 4 of BaTiO₃(11-20), with [010] along [1-10-1], in 90.7 Å² and 260 atoms; the film is strained by +0.3% and +0.0% in the plane and −0.1% along its normal", "values": {"valence_offset_eV": 3.16, "conduction_offset_eV": 0.67, "work_of_separation_J_per_m2": 1.17, "shortest_distance_across_A": 1.95, "interface_dipole_eV": 1.28, "alignment": "staggered (type II), with the lower conduction edge in BaTiO₃ and the higher valence edge in Zn₃P₂"}, "standard_errors": {"work_of_separation_J_per_m2": 0.03, "valence_offset_eV": 0.21, "conduction_offset_eV": 0.21, "interface_dipole_eV": 0.22, "shortest_distance_across_A": 0.01}, "definitions": {"valence_offset_eV": "The film's valence edge less the substrate's.", "conduction_offset_eV": "The film's conduction edge less the substrate's.", "work_of_separation_J_per_m2": "The energy to part the interface into two relaxed slabs, with the film still strained.", "shortest_distance_across_A": "The shortest distance between an atom of the substrate and one of the film.", "interface_dipole_eV": "How far joining raises the film's levels against the substrate's, from where a common vacuum level puts them.", "standard_errors": "Rough allowances for tied endings, a field in a slab, charge in r²SCAN's bands or a semimetal's gap on the k-mesh. They aren't statistical, and leave out the method's own error."}, "search": ["the learned potential PET-MAD, with D3's dispersion, relaxed 48 placings of 3 pairs of endings, and has a work of separation of 1.28 J/m² for this one", "BaTiO₃ ends, before relaxing and in one cell of its face, in O, BaTiO at 1.4 Å, O₂ at 2.8 Å (the cut goes through a plane of O₂, and leaves it partly filled, with O)", "Zn₃P₂ ends, before relaxing and in one cell of its face, in Zn₆P₄, Zn₄P₄ at 1.9 Å, Zn₂ at 2.3 Å"], "other_endings": ["in the same DFT with Zn₃P₂ ending in Zn₄P₄, Zn₂ at 0.5 Å, Zn₆P₄ at 2.3 Å, which ranks 0.05 J/m² behind: valence offset +3.29 eV, conduction offset +0.80 eV, dipole +1.48 eV and work of separation 1.12 J/m², with a bare ionisation energy of 5.20 eV for Zn₃P₂ and Zn–O nearest across (its joined cell's furthest atom, of O, moved 0.41 Å; less sure, for charge in r²SCAN's own bands)", "in the same DFT with Zn₃P₂ ending in Zn₃P₂, Zn₆P₄ at 2.0 Å (the cut goes through a plane of Zn₆P₄, and leaves it partly filled, with Zn₃P₂), which ranks 0.46 J/m² behind: valence offset +2.03 eV, conduction offset −0.46 eV, dipole +0.38 eV and work of separation 0.68 J/m², with a bare ionisation energy of 5.36 eV for Zn₃P₂ and Zn–O nearest across (its joined cell's furthest atom, of Zn, moved 1.84 Å; less sure, for a rearranged joined cell)", "another pair of endings ties with the first, in this ranking or in the potential's alone, so its values could have come first"], "bonding": "shortest distance across 1.95 Å (Zn–O, the film's atom first); contacts within 1.17 times their covalent radii and 0.7 Å of both atoms' shortest: Zn–O 5.5 per nm² at 1.95–2.12 Å, P–Ti 4.4 per nm² at 2.79–3.01 Å, P–Ba 8.8 per nm² at 3.23–3.51 Å, Zn–Ba 1.1 per nm² at 3.39 Å", "structure": {"cell_A": [[8.003, 0.0, 0.0], [0.031, 11.329, 0.0], [0.0, 0.0, 56.0]], "symbols": "O Ba Ti O O O Ba Ti O O O Ba Ti O O O Ba Ti O O O Ba Ti O O O Ba Ti O O O Ba Ti O O O Ba Ti O O O Ba Ti O O O Ba Ti O O O Ba Ti O O O Ba Ti O O O Ba Ti O O O Ba Ti O O O Ba Ti O O O Ba Ti O O O Ba Ti O O O Ba Ti O O O Ba Ti O O O Ba Ti O O O Ba Ti O O O Ba Ti O O O Ba Ti O O O Ba Ti O O O Ba Ti O O O Ba Ti O O O Ba Ti O O O Ba Ti O O Zn Zn P P Zn Zn P P Zn Zn Zn Zn Zn Zn Zn Zn P P P P Zn Zn P P Zn Zn P P Zn Zn Zn Zn Zn Zn Zn Zn P P P P Zn Zn P P Zn Zn P P Zn Zn Zn Zn Zn Zn Zn Zn P P P P Zn Zn P P Zn Zn P P Zn Zn Zn Zn Zn Zn Zn Zn P P P P Zn Zn P P Zn Zn P P Zn Zn Zn Zn Zn Zn Zn Zn P P P P Zn Zn P P Zn Zn P P Zn Zn Zn Zn Zn Zn Zn Zn P P P P", "substrate_atoms": 140, "positions_from_the_learned_potential_A": [[1.98, 4.23, 6.72], [4.0, 5.64, 7.75], [2.0, 3.03, 7.97], [3.96, 2.67, 7.89], [1.97, 4.16, 9.38], [1.96, 1.24, 9.23], [4.01, 2.82, 10.75], [2.06, 0.08, 10.69], [3.94, 5.61, 10.69], [1.96, 1.34, 12.11], [1.97, 4.17, 12.15], [4.01, 5.66, 13.54], [2.05, 2.89, 13.54], [3.94, 2.77, 13.54], [1.97, 4.17, 14.94], [1.96, 1.34, 14.97], [4.01, 2.83, 16.37], [2.04, 0.05, 16.37], [3.95, 5.6, 16.37], [1.96, 1.34, 17.77], [1.97, 4.17, 17.8], [4.01, 5.66, 19.2], [2.05, 2.89, 19.2], [3.94, 2.77, 19.2], [1.96, 4.16, 20.61], [1.96, 1.33, 20.67], [4.03, 2.81, 22.0], [2.05, 0.03, 22.0], [3.94, 5.57, 22.06], [1.95, 1.29, 23.5], [1.98, 4.13, 23.45], [4.01, 5.63, 24.98], [2.11, 2.87, 24.75], [3.97, 2.7, 24.83], [1.91, 4.04, 26.19], [1.99, 9.9, 6.72], [4.01, 11.31, 7.75], [2.02, 8.7, 7.97], [3.98, 8.33, 7.89], [1.99, 9.82, 9.38], [1.97, 6.91, 9.23], [4.02, 8.49, 10.75], [2.07, 5.74, 10.69], [3.96, 11.28, 10.69], [1.98, 7.0, 12.11], [1.98, 9.83, 12.15], [4.03, 11.33, 13.54], [2.06, 8.55, 13.54], [3.96, 8.44, 13.54], [1.98, 9.83, 14.94], [1.98, 7.0, 14.97], [4.02, 8.49, 16.37], [2.05, 5.72, 16.37], [3.96, 11.27, 16.37], [1.98, 7.0, 17.77], [1.98, 9.83, 17.8], [4.03, 11.33, 19.2], [2.06, 8.55, 19.2], [3.96, 8.44, 19.2], [1.99, 9.84, 20.6], [1.98, 7.0, 20.68], [4.02, 8.46, 22.0], [2.07, 5.71, 22.03], [3.95, 11.26, 22.05], [1.98, 6.91, 23.5], [1.99, 9.81, 23.41], [4.0, 11.26, 24.87], [2.06, 8.56, 24.78], [3.95, 8.42, 24.85], [1.63, 9.64, 26.12], [5.98, 4.23, 6.72], [8.0, 5.64, 7.75], [6.01, 3.03, 7.97], [7.96, 2.67, 7.89], [5.97, 4.16, 9.38], [5.96, 1.24, 9.23], [8.01, 2.82, 10.75], [6.06, 0.08, 10.69], [7.94, 5.61, 10.69], [5.96, 1.34, 12.11], [5.97, 4.17, 12.15], [8.02, 5.66, 13.54], [6.05, 2.89, 13.54], [7.94, 2.77, 13.54], [5.97, 4.17, 14.94], [5.96, 1.34, 14.97], [8.01, 2.83, 16.37], [6.04, 0.05, 16.37], [7.95, 5.6, 16.37], [5.96, 1.34, 17.77], [5.97, 4.17, 17.8], [8.02, 5.66, 19.2], [6.05, 2.89, 19.2], [7.94, 2.77, 19.2], [5.97, 4.16, 20.61], [5.96, 1.33, 20.67], [8.0, 2.81, 22.02], [6.05, 0.04, 22.03], [7.94, 5.59, 22.08], [5.96, 1.25, 23.49], [6.0, 4.11, 23.45], [0.02, 5.63, 24.93], [6.02, 2.94, 24.87], [7.95, 2.69, 25.0], [5.96, 4.18, 26.16], [5.99, 9.9, 6.72], [8.01, 11.31, 7.75], [6.02, 8.7, 7.97], [7.98, 8.33, 7.89], [5.99, 9.82, 9.38], [5.97, 6.91, 9.23], [8.02, 8.49, 10.75], [6.07, 5.74, 10.69], [7.96, 11.28, 10.69], [5.98, 7.0, 12.11], [5.99, 9.83, 12.15], [8.03, 11.33, 13.54], [6.06, 8.55, 13.54], [7.96, 8.44, 13.54], [5.99, 9.83, 14.94], [5.98, 7.0, 14.97], [8.02, 8.49, 16.37], [6.06, 5.72, 16.37], [7.97, 11.27, 16.37], [5.98, 7.0, 17.77], [5.99, 9.83, 17.8], [8.03, 11.33, 19.2], [6.06, 8.55, 19.2], [7.96, 8.44, 19.2], [5.98, 9.83, 20.59], [5.98, 6.99, 20.68], [8.02, 8.46, 22.0], [6.06, 5.7, 22.05], [7.96, 11.26, 22.04], [5.91, 6.9, 23.51], [5.97, 9.78, 23.37], [8.02, 11.28, 24.81], [6.05, 8.57, 24.78], [7.9, 8.31, 24.73], [6.0, 9.88, 26.05], [2.14, 4.83, 48.86], [6.14, 5.58, 48.92], [3.98, 9.77, 49.28], [0.32, 9.76, 49.28], [2.15, 11.25, 49.13], [6.14, 2.69, 48.9], [4.31, 4.19, 49.19], [7.97, 4.18, 49.19], [2.15, 8.51, 48.61], [6.15, 9.09, 48.89], [3.94, 2.82, 47.15], [0.33, 2.83, 47.15], [0.02, 5.78, 47.04], [4.27, 5.78, 47.03], [7.92, 10.87, 47.27], [4.39, 10.88, 47.27], [6.13, 1.15, 47.21], [6.15, 7.21, 47.23], [2.15, 6.74, 47.15], [2.12, 1.38, 47.32], [6.15, 8.75, 45.43], [2.15, 8.41, 45.39], [4.19, 4.11, 45.18], [0.08, 4.12, 45.18], [6.15, 2.43, 45.25], [2.12, 0.22, 45.28], [4.07, 9.82, 45.14], [0.23, 9.82, 45.14], [6.14, 5.42, 44.85], [2.14, 5.34, 44.92], [4.42, 11.12, 43.19], [7.88, 11.1, 43.19], [0.16, 8.17, 43.19], [4.12, 8.18, 43.2], [0.41, 2.88, 43.19], [3.85, 2.88, 43.19], [2.12, 1.28, 43.19], [2.14, 6.97, 43.19], [6.14, 7.04, 43.19], [6.13, 1.37, 43.19], [2.13, 5.36, 41.47], [6.13, 5.44, 41.46], [4.13, 9.79, 41.21], [0.16, 9.78, 41.21], [2.11, 0.07, 41.22], [6.13, 2.51, 41.17], [4.15, 4.12, 41.18], [0.11, 4.12, 41.18], [2.15, 8.47, 40.92], [6.14, 8.54, 40.92], [3.85, 2.81, 39.2], [0.4, 2.81, 39.2], [0.11, 5.74, 39.2], [4.16, 5.73, 39.2], [7.87, 11.03, 39.2], [4.42, 11.04, 39.2], [6.13, 1.3, 39.2], [6.14, 6.95, 39.2], [2.14, 6.88, 39.2], [2.12, 1.21, 39.2], [6.14, 8.55, 37.48], [2.15, 8.48, 37.48], [4.14, 4.12, 37.22], [0.11, 4.12, 37.22], [6.13, 2.52, 37.22], [2.11, 0.07, 37.18], [4.13, 9.8, 37.19], [0.16, 9.79, 37.18], [6.13, 5.44, 36.94], [2.13, 5.37, 36.93], [4.42, 11.12, 35.2], [7.88, 11.1, 35.2], [0.16, 8.17, 35.21], [4.12, 8.18, 35.21], [0.41, 2.88, 35.2], [3.85, 2.88, 35.21], [2.12, 1.28, 35.21], [2.14, 6.97, 35.2], [6.14, 7.04, 35.21], [6.13, 1.37, 35.2], [2.13, 5.36, 33.48], [6.13, 5.44, 33.48], [4.13, 9.79, 33.23], [0.16, 9.78, 33.22], [2.11, 0.07, 33.23], [6.13, 2.51, 33.19], [4.15, 4.12, 33.2], [0.11, 4.12, 33.19], [2.15, 8.47, 32.94], [6.14, 8.54, 32.94], [3.86, 2.83, 31.24], [0.49, 2.89, 31.2], [0.09, 5.81, 30.92], [4.09, 5.78, 31.04], [7.92, 11.11, 31.28], [4.53, 10.96, 31.24], [6.1, 1.31, 31.23], [6.1, 6.88, 31.33], [2.09, 6.88, 31.28], [2.13, 1.2, 31.18], [6.22, 8.21, 29.46], [2.02, 8.23, 29.38], [4.15, 4.18, 29.2], [0.08, 4.15, 29.16], [6.22, 2.61, 29.32], [2.36, 11.22, 29.23], [4.12, 9.64, 29.33], [0.08, 9.73, 29.35], [6.09, 5.0, 28.01], [2.15, 4.82, 28.08], [5.53, 10.56, 27.79], [7.94, 0.36, 28.16], [0.26, 8.52, 27.15], [4.09, 7.92, 27.56], [0.41, 2.83, 27.1], [3.81, 2.26, 27.94], [2.0, 1.08, 27.2], [2.05, 6.98, 27.3], [6.23, 7.17, 27.27], [6.01, 1.42, 27.26]], "relaxed_positions_A": [[1.98, 4.23, 6.72], [4.0, 5.64, 7.75], [2.0, 3.03, 7.97], [3.96, 2.67, 7.89], [1.97, 4.16, 9.38], [1.96, 1.24, 9.23], [4.01, 2.82, 10.75], [2.06, 0.08, 10.69], [3.94, 5.61, 10.69], [1.96, 1.34, 12.11], [1.97, 4.17, 12.15], [4.01, 5.66, 13.54], [2.05, 2.89, 13.54], [3.94, 2.77, 13.54], [1.97, 4.17, 14.94], [1.96, 1.34, 14.97], [4.01, 2.83, 16.37], [2.04, 0.05, 16.37], [3.95, 5.6, 16.37], [1.96, 1.34, 17.77], [1.97, 4.17, 17.8], [4.01, 5.66, 19.2], [2.05, 2.89, 19.2], [3.94, 2.77, 19.2], [1.96, 4.16, 20.59], [1.96, 1.33, 20.65], [4.03, 2.8, 22.0], [2.05, 0.03, 22.02], [3.94, 5.57, 22.03], [1.96, 1.3, 23.48], [1.98, 4.13, 23.42], [4.01, 5.63, 24.99], [2.11, 2.89, 24.75], [3.96, 2.73, 24.82], [1.89, 4.06, 26.16], [1.99, 9.9, 6.72], [4.01, 11.31, 7.75], [2.02, 8.7, 7.97], [3.98, 8.33, 7.89], [1.99, 9.82, 9.38], [1.97, 6.91, 9.23], [4.02, 8.49, 10.75], [2.07, 5.74, 10.69], [3.96, 11.28, 10.69], [1.98, 7.0, 12.11], [1.98, 9.83, 12.15], [4.03, 11.33, 13.54], [2.06, 8.55, 13.54], [3.96, 8.44, 13.54], [1.98, 9.83, 14.94], [1.98, 7.0, 14.97], [4.02, 8.49, 16.37], [2.05, 5.72, 16.37], [3.96, 11.27, 16.37], [1.98, 7.0, 17.77], [1.98, 9.83, 17.8], [4.03, 11.33, 19.2], [2.06, 8.55, 19.2], [3.96, 8.44, 19.2], [1.99, 9.83, 20.58], [1.98, 7.0, 20.65], [4.02, 8.46, 22.01], [2.07, 5.71, 22.04], [3.95, 11.27, 22.03], [1.99, 6.92, 23.48], [1.99, 9.83, 23.39], [4.01, 11.26, 24.9], [2.06, 8.56, 24.78], [3.95, 8.44, 24.83], [1.64, 9.65, 26.11], [5.98, 4.23, 6.72], [8.0, 5.64, 7.75], [6.01, 3.03, 7.97], [7.96, 2.67, 7.89], [5.97, 4.16, 9.38], [5.96, 1.24, 9.23], [8.01, 2.82, 10.75], [6.06, 0.08, 10.69], [7.94, 5.61, 10.69], [5.96, 1.34, 12.11], [5.97, 4.17, 12.15], [8.02, 5.66, 13.54], [6.05, 2.89, 13.54], [7.94, 2.77, 13.54], [5.97, 4.17, 14.94], [5.96, 1.34, 14.97], [8.01, 2.83, 16.37], [6.04, 0.05, 16.37], [7.95, 5.6, 16.37], [5.96, 1.34, 17.77], [5.97, 4.17, 17.8], [8.02, 5.66, 19.2], [6.05, 2.89, 19.2], [7.94, 2.77, 19.2], [5.97, 4.16, 20.58], [5.96, 1.34, 20.64], [8.0, 2.81, 22.02], [6.05, 0.04, 22.04], [7.94, 5.59, 22.06], [5.95, 1.25, 23.48], [5.99, 4.12, 23.42], [0.02, 5.63, 24.93], [6.04, 2.95, 24.88], [7.95, 2.7, 24.94], [5.99, 4.21, 26.13], [5.99, 9.9, 6.72], [8.01, 11.31, 7.75], [6.02, 8.7, 7.97], [7.98, 8.33, 7.89], [5.99, 9.82, 9.38], [5.97, 6.91, 9.23], [8.02, 8.49, 10.75], [6.07, 5.74, 10.69], [7.96, 11.28, 10.69], [5.98, 7.0, 12.11], [5.99, 9.83, 12.15], [8.03, 11.33, 13.54], [6.06, 8.55, 13.54], [7.96, 8.44, 13.54], [5.99, 9.83, 14.94], [5.98, 7.0, 14.97], [8.02, 8.49, 16.37], [6.06, 5.72, 16.37], [7.97, 11.27, 16.37], [5.98, 7.0, 17.77], [5.99, 9.83, 17.8], [8.03, 11.33, 19.2], [6.06, 8.55, 19.2], [7.96, 8.44, 19.2], [5.98, 9.83, 20.57], [5.98, 6.99, 20.66], [8.02, 8.47, 21.99], [6.06, 5.7, 22.06], [7.96, 11.26, 22.03], [5.91, 6.9, 23.49], [5.97, 9.79, 23.34], [8.03, 11.28, 24.81], [6.06, 8.58, 24.78], [7.91, 8.32, 24.69], [6.03, 9.89, 26.03], [2.13, 4.84, 48.87], [6.14, 5.6, 48.93], [3.98, 9.78, 49.3], [0.31, 9.78, 49.3], [2.14, 11.26, 49.14], [6.13, 2.71, 48.92], [4.3, 4.2, 49.2], [7.96, 4.2, 49.21], [2.15, 8.53, 48.63], [6.14, 9.1, 48.9], [3.93, 2.84, 47.17], [0.33, 2.85, 47.17], [0.02, 5.8, 47.05], [4.26, 5.8, 47.05], [7.91, 10.89, 47.28], [4.38, 10.9, 47.28], [6.12, 1.16, 47.22], [6.14, 7.23, 47.25], [2.14, 6.75, 47.17], [2.12, 1.4, 47.33], [6.14, 8.77, 45.44], [2.14, 8.43, 45.41], [4.19, 4.13, 45.2], [0.07, 4.14, 45.19], [6.14, 2.45, 45.26], [2.11, 0.23, 45.29], [4.06, 9.84, 45.16], [0.23, 9.83, 45.16], [6.13, 5.43, 44.86], [2.14, 5.35, 44.93], [4.42, 11.13, 43.21], [7.88, 11.12, 43.21], [0.16, 8.19, 43.21], [4.12, 8.2, 43.21], [0.4, 2.9, 43.21], [3.85, 2.89, 43.21], [2.12, 1.3, 43.21], [2.14, 6.98, 43.21], [6.14, 7.05, 43.21], [6.13, 1.39, 43.21], [2.13, 5.38, 41.49], [6.13, 5.46, 41.48], [4.13, 9.81, 41.23], [0.16, 9.8, 41.23], [2.11, 0.08, 41.23], [6.13, 2.53, 41.19], [4.14, 4.14, 41.2], [0.11, 4.14, 41.2], [2.14, 8.49, 40.94], [6.14, 8.56, 40.94], [3.84, 2.82, 39.22], [0.4, 2.83, 39.21], [0.11, 5.76, 39.21], [4.15, 5.75, 39.21], [7.86, 11.04, 39.22], [4.42, 11.06, 39.22], [6.12, 1.32, 39.21], [6.13, 6.96, 39.21], [2.13, 6.89, 39.21], [2.11, 1.23, 39.22], [6.14, 8.57, 37.5], [2.14, 8.5, 37.49], [4.14, 4.14, 37.24], [0.11, 4.14, 37.23], [6.13, 2.53, 37.24], [2.1, 0.09, 37.2], [4.13, 9.81, 37.2], [0.15, 9.8, 37.2], [6.13, 5.46, 36.95], [2.13, 5.39, 36.95], [4.42, 11.13, 35.22], [7.88, 11.12, 35.22], [0.16, 8.19, 35.23], [4.12, 8.2, 35.23], [0.4, 2.9, 35.22], [3.85, 2.89, 35.22], [2.12, 1.3, 35.22], [2.14, 6.98, 35.22], [6.14, 7.05, 35.23], [6.13, 1.39, 35.22], [2.13, 5.38, 33.5], [6.13, 5.46, 33.5], [4.13, 9.81, 33.24], [0.16, 9.8, 33.24], [2.11, 0.08, 33.25], [6.13, 2.53, 33.2], [4.14, 4.14, 33.21], [0.11, 4.14, 33.21], [2.14, 8.49, 32.95], [6.14, 8.56, 32.96], [3.85, 2.85, 31.27], [0.46, 2.9, 31.22], [0.1, 5.83, 31.0], [4.08, 5.8, 31.1], [7.92, 11.13, 31.32], [4.52, 10.98, 31.27], [6.1, 1.33, 31.22], [6.1, 6.91, 31.31], [2.09, 6.94, 31.25], [2.13, 1.24, 31.19], [6.19, 8.25, 29.46], [2.03, 8.29, 29.36], [4.14, 4.22, 29.2], [0.07, 4.18, 29.15], [6.18, 2.64, 29.31], [2.35, 11.26, 29.24], [4.13, 9.7, 29.3], [0.06, 9.8, 29.33], [6.1, 5.02, 28.04], [2.14, 4.86, 28.11], [5.64, 10.57, 27.82], [7.94, 0.45, 28.16], [0.27, 8.49, 27.21], [4.09, 7.99, 27.56], [0.44, 2.87, 27.14], [3.8, 2.3, 27.94], [2.01, 1.1, 27.17], [2.07, 6.98, 27.25], [6.22, 7.18, 27.24], [5.98, 1.45, 27.23]], "largest_force_eV_per_A": 0.014}, "notes_on_the_results": {"warnings": ["BaTiO₃'s bare levels, and so the dipole, are those of its partly filled plane, and may be far from a real surface's. So may the line-up, where the crystals hardly bond.", "In r²SCAN's narrower gaps the two crystals' bands overlap, so charge that passes between them may make the offsets too small.", "The joined cell has rearranged, moving an atom of Zn in Zn₃P₂ by 1.5 Å, and another search could end elsewhere."]}, "run_times": ["structure search with the learned potential PET-MAD and D3 (260 atoms): 1,150 s on 16 vCPUs (AMD EPYC).", "r²SCAN+rVV10 potentials and edges of a bulk crystal in our DFT code, 2 runs (5 to 40 atoms): 8 to 21 s each on 16 vCPUs (AMD EPYC, Intel Xeon).", "HSE06 band edges of a bulk crystal in our DFT code (5 atoms): 6 s on 16 vCPUs (AMD EPYC).", "HSE06 band edges of a bulk crystal in our DFT code (40 atoms): 12 s on 60 vCPUs (AMD EPYC).", "r²SCAN+rVV10 relaxation of a slab in our DFT code, 7 runs (120 to 260 atoms): 79 to 1,273 s each on 16 vCPUs (AMD EPYC, Intel Xeon).", "r²SCAN+rVV10 single point of a slab in our DFT code, 3 runs (260 atoms): 201 to 355 s each on 60 vCPUs (AMD EPYC, Intel Xeon).", "r²SCAN+rVV10 single point of a slab in our DFT code, 4 runs (120 to 140 atoms): 125 to 264 s each on 16 vCPUs (Intel Xeon)."]}